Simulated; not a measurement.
{"material": "ZrCuGa", "structure_type": "space group P6_3/mmc", "space_group": "P6_3/mmc (194)", "method": "Plane-wave PAW DFT, on a perfect, fully ordered crystal. r²SCAN, PBEsol and RPBE each relaxed it at 0 K within its space group, and searched its primitive cell for a lower electronic or magnetic state. Each keeps its own lattice. The main method is r²SCAN, whose lattice and moments any further method takes, with no such search. Spin–orbit coupling is left out unless it's named. The values are thermal means at 295 K over the interpolated bands' Fermi surface, of both spins. ρλ is the resistivity times the mean free path if every state has the same path, and at equal specularity and reflection a lower one usually means that walls and grain boundaries cost less. Its mean is that of the mean conductivity. The ballistic conductance is per area of the named plane. Sheets are counted in the double-zone scheme where the space group sticks bands together. A separate HSE06 run did search for a lower state, and the doubts give its result. These values have no lab check of their own.", "conventional_cell_by_method": {"r²SCAN": {"a_A": 4.2015, "c_A": 6.4605}, "PBEsol": {"a_A": 4.1883, "c_A": 6.3548}, "RPBE": {"a_A": 4.2883, "c_A": 6.4793}}, "primitive_cell_in_r²SCAN": {"vectors_A": [[4.2015, 0.0, 0.0], [-2.1008, 3.6386, 0.0], [0.0, 0.0, 6.4605]], "fractional_sites": [["Zr", 0.0, 0.0, 0.0], ["Zr", 0.0, 0.0, 0.5], ["Cu", 0.3333, 0.6667, 0.25], ["Cu", 0.6667, 0.3333, 0.75], ["Ga", 0.3333, 0.6667, 0.75], ["Ga", 0.6667, 0.3333, 0.25]]}, "doubts": ["Some of these results are doubtful; see the notes after them."], "by_method": {"r²SCAN": {"rho_lambda_1e-16_ohm_m2": {"along a": 12.0, "along c": 8.88, "mean": 10.7}, "ballistic_conductance_1e15_S_m2": {"(0001)": 0.715, "(10-10)": 0.623, "(11-20)": 0.641, "(10-11)": 0.699, "mean over all planes": 0.7}, "area_of_both_spins_per_A2": 28.5, "mean_speed_1e5_m_s": 4.48, "states_per_eV_and_atom": 0.773}, "PBEsol": {"rho_lambda_1e-16_ohm_m2": {"along a": 12.1, "along c": 7.62, "mean": 10.1}, "ballistic_conductance_1e15_S_m2": {"(0001)": 0.82, "(10-10)": 0.633, "(11-20)": 0.645, "(10-11)": 0.736, "mean over all planes": 0.74}, "area_of_both_spins_per_A2": 30.2, "mean_speed_1e5_m_s": 4.04, "states_per_eV_and_atom": 0.885}, "RPBE": {"rho_lambda_1e-16_ohm_m2": {"along a": 12.6, "along c": 8.33, "mean": 10.7}, "ballistic_conductance_1e15_S_m2": {"(0001)": 0.755, "(10-10)": 0.603, "(11-20)": 0.616, "(10-11)": 0.696, "mean over all planes": 0.698}, "area_of_both_spins_per_A2": 28.5, "mean_speed_1e5_m_s": 3.87, "states_per_eV_and_atom": 0.931}, "r²SCAN with spin–orbit coupling": {"rho_lambda_1e-16_ohm_m2": {"along a": 12.1, "along c": 9.07, "mean": 10.9}, "ballistic_conductance_1e15_S_m2": {"(0001)": 0.701, "(10-10)": 0.615, "(11-20)": 0.632, "(10-11)": 0.689, "mean over all planes": 0.689}, "area_of_both_spins_per_A2": 28.1, "mean_speed_1e5_m_s": 4.46, "states_per_eV_and_atom": 0.769}, "LAK": {"rho_lambda_1e-16_ohm_m2": {"along a": 11.9, "along c": 8.99, "mean": 10.8}, "ballistic_conductance_1e15_S_m2": {"(0001)": 0.709, "(10-10)": 0.624, "(11-20)": 0.644, "(10-11)": 0.696, "mean over all planes": 0.698}, "area_of_both_spins_per_A2": 28.4, "mean_speed_1e5_m_s": 4.61, "states_per_eV_and_atom": 0.736}, "TASK": {"rho_lambda_1e-16_ohm_m2": {"along a": 12.0, "along c": 9.06, "mean": 10.8}, "ballistic_conductance_1e15_S_m2": {"(0001)": 0.703, "(10-10)": 0.622, "(11-20)": 0.641, "(10-11)": 0.692, "mean over all planes": 0.694}, "area_of_both_spins_per_A2": 28.3, "mean_speed_1e5_m_s": 4.79, "states_per_eV_and_atom": 0.712}, "HSE06": {"rho_lambda_1e-16_ohm_m2": {"along a": 13.4, "along c": 10.4, "mean": 12.2}, "ballistic_conductance_1e15_S_m2": {"(0001)": 0.611, "(10-10)": 0.552, "(11-20)": 0.566, "(10-11)": 0.614, "mean over all planes": 0.613}, "area_of_both_spins_per_A2": 25.0, "mean_speed_1e5_m_s": 5.12, "states_per_eV_and_atom": 0.61}}, "mean_rho_lambda": {"range_across_methods_as_percent_of_their_mean": 19.0, "over_copper's_in_the_same_functional": {"r²SCAN": 1.63, "PBEsol": 1.55, "RPBE": 1.55, "r²SCAN with spin–orbit coupling": 1.65, "LAK": 1.63, "TASK": 1.64, "HSE06": 1.86}}, "sheets_in_r²SCAN_at_0_K_with_at_least_1_percent_of_the_area": [{"copies": 1, "form": "open", "percent_of_the_area": 41.0, "mean_speed_1e5_m_s": 4.77}, {"copies": 4, "form": "closed, around holes", "percent_of_the_area": 45.0, "mean_speed_1e5_m_s": 3.54}, {"copies": 1, "form": "closed, around holes", "percent_of_the_area": 8.4, "mean_speed_1e5_m_s": 5.44}, {"copies": 1, "form": "closed, around holes", "percent_of_the_area": 6.2, "mean_speed_1e5_m_s": 7.79}], "percent_of_the_projected_states_within_0.1_eV_of_the_Fermi_level_in_r²SCAN": {"Zr s": 1, "Zr p": 1, "Zr d": 63, "Cu p": 2, "Cu d": 14, "Ga p": 19}, "notes_on_the_results": {"doubts": ["Its lattice has imaginary harmonic phonons at 295 K in r²SCAN, PBEsol, RPBE and r²SCAN with spin–orbit coupling, of up to 17i meV. Whether the real crystal keeps this structure wasn't calculated.", "In HSE06 the program warned of a possible lower state, with a gap or unpaired spins, though true metals can get that warning too. A search of the primitive cell found none."]}, "run_times": ["r²SCAN relaxation of the crystal, with a search for lower electronic states, in the DFT code (6 atoms): 60 s on 32 vCPUs (Intel Xeon).", "PBEsol relaxation of the crystal, with a search for lower electronic states, in the DFT code (6 atoms): 50 s on 32 vCPUs (AMD EPYC 9755).", "RPBE relaxation of the crystal, with a search for lower electronic states, in the DFT code (6 atoms): 59 s on 32 vCPUs (AMD EPYC 9755).", "r²SCAN Fermi surface, in the DFT code (6 atoms): 16 s on 16 vCPUs (Intel Xeon).", "PBEsol Fermi surface, in the DFT code (6 atoms): 8 s on 16 vCPUs (Intel Xeon 6975P-C).", "RPBE Fermi surface, in the DFT code (6 atoms): 7 s on 16 vCPUs (AMD EPYC).", "r²SCAN with spin–orbit coupling Fermi surface, in the DFT code (6 atoms): 38 s on 16 vCPUs (Intel Xeon 6975P-C).", "LAK Fermi surface, in the DFT code (6 atoms): 11 s on 16 vCPUs (AMD EPYC).", "TASK Fermi surface, in the DFT code (6 atoms): 12 s on 16 vCPUs (AMD EPYC).", "HSE06 Fermi surface, in the DFT code (6 atoms): 43 s on 16 vCPUs (Intel Xeon 6975P-C).", "HSE06 Fermi surface after a search for lower electronic states, in the DFT code (6 atoms): 163 s on 16 vCPUs (AMD EPYC)."]}